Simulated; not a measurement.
{"formula": "Co2AuTa4Se12", "space_group": "C2/m", "property": "magnetic ground state among collinear orders", "method": {"name": "r²SCAN+rVV10", "program": "dft", "known_error": "On metals of V to Ni other than oxides and halides in our tests, it told rightly whether a magnet has a net moment or is an antiferromagnet in 82 of 96, made strong magnets' net moments 14% too large on average, and gave moments to 13 of 22 that have no magnetic order. Its competing phases and elements may have used any of our builds. Put on one zero, their energies agreed within 0.13 meV per atom in nine of ten, but about one magnetic run in fifty ended in another state."}, "notes": ["The values leave out spin–orbit coupling."], "values": {"magnetic_order": "none", "kind_of_order_is_decided_in_this_method": true, "net_moment_μB_per_formula_unit": 0.0}, "structure": {"cell": {"a": 13.087, "b": 3.413, "c": 19.275, "beta": 108.53}, "sites": [["Co", "4i", 0.2293, 0, 0.2823], ["Au", "2a", 0, 0, 0], ["Ta", "4i", 0.2571, 0, 0.5922], ["Ta", "4i", 0.3742, 0, 0.8457], ["Se", "4i", 0.0336, 0, 0.8794], ["Se", "4i", 0.1283, 0, 0.4525], ["Se", "4i", 0.1949, 0, 0.0771], ["Se", "4i", 0.1835, 0, 0.7627], ["Se", "4i", 0.3768, 0, 0.3915], ["Se", "4i", 0.4007, 0, 0.7171]], "relaxed_in": "r²SCAN+rVV10", "starting_structure": "a guess, made by putting other elements into another crystal's structure, and relaxing or resizing it with learned potentials"}, "ground_state": {"method": "r²SCAN+rVV10", "program": "dft", "energy_above_hull_meV_per_atom": 7}, "notes_on_the_results": {"notes": ["No lower state came from starting with parallel or opposed spins."]}}